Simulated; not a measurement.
{"formula": "LaHfNi2Si2", "space_group": "P-3m1", "property": "Bader charges", "method": {"name": "r²SCAN, with Bader's analysis of the density", "program": "our DFT code", "known_error": "In our tests on over 100 crystals, our DFT code's and VASP's mean charges of an element differed by 0.01 e in the median, and by about 0.3 e at most, in perchlorates, where our DFT code's match a calculation with all the electrons."}, "notes": ["A Bader charge is not an oxidation state: in a salt it's usually smaller, and in an alloy it also counts how the atoms share the space.", "Our own script averages the atoms' charges, and gives any maximum of the density on a bond between two like atoms of a non-metal or metalloid to those atoms.", "Electrons between the atoms, as in an electride, count as an atom's unless the density has a maximum there.", "The values leave out spin–orbit coupling."], "values": {"mean_charges_e": {"La": 1.49, "Hf": 1.65, "Ni": -0.77, "Si": -0.8}, "mean_basin_volumes_Å3": {"La": 22.8, "Hf": 12.7, "Ni": 15.6, "Si": 19.4}}, "structure": {"cell": {"a": 4.104, "c": 7.232}, "sites": [["La", "1a", 0, 0, 0], ["Hf", "1b", 0, 0, 0.5], ["Ni", "2d", "1/3", "2/3", 0.327], ["Si", "2d", "1/3", "2/3", 0.7051]], "relaxed_in": "r²SCAN", "starting_structure": "a guess, made by putting other elements into another crystal's structure, and relaxing or resizing it with learned potentials"}, "ground_state": {"method": "r²SCAN", "program": "our DFT code", "energy_above_hull_meV_per_atom": 4, "magnetic_order": "none"}, "run_times": {"this_property": ["Our DFT code, r²SCAN single point with Bader charges (6 atoms, 1,029 k-points): 19 s on 4 vCPUs (AMD EPYC)."]}}